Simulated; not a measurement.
{"material": "R-3m TlErS₂(0001) on R-3m Ba₂PCl(0001)", "family": "junctions of semiconductors and insulators", "design": {"substrate": "Ba2PCl", "film": "TlErS2", "fit": 1}, "method": "One abrupt interface between two stoichiometric slabs in vacuum, at 0 K, with the film strained to the substrate. Indices are on the axes of each space group's standard setting. Each crystal was relaxed beforehand in r²SCAN+rVV10 in VASP. The learned potential PET-MAD ranked its faces and endings, and with D3 chose the arrangement, and but for magnetic metals and some other magnets set the film's thinning and inner displacements and each slab's far face, which DFT holds as they are. r²SCAN+rVV10 in our DFT code (PAW, 480 eV, dipole correction) relaxed up to 6 Å on each side of the interface, and the same atoms of each slab alone, for up to three pairs of endings. The values are those of the pair with the highest work of separation less the cost of its two cuts, which is the potential's less what the bare slabs gain in DFT. Band edges are those of the unstrained bulk crystals in HSE06, plus any spin–orbit shift from r²SCAN in VASP, lined up by the atoms' potentials in each slab's middle, and followed to the interface along any field there.", "check_against_measurements": {"summary": "The valence offsets were compared with published measurements on 103 pairs, whatever face was measured, and the conduction offsets on 40, many of them derived from measured gaps. They were 0.91 and 0.93 eV off (root mean square). Half of the valence offsets were within 0.38 eV, but 19 missed by over 1 eV, and the worst by 3.9 eV. Sorted afterwards, those with a face that is said to be made neutral by a partly filled plane, or with a warning of a field, did no better than predicting no change, and those with a gap of over 6 eV were about 1.2 eV off. The work and the dipole are unchecked. About a fifth of the library was added after this comparison: most of its magnets, ordered alloys and semimetals, every crystal of over 24 atoms, and those with Pr, Nd or a noble gas.", "properties": {"valence offset": {"bar": "missed, with a mean error in a change of 0.92 eV, against a bar of 0.35 and 1.76 for predicting no change", "least_change_taken_as_resolved": "0.95 eV"}, "conduction offset": {"bar": "missed, with a mean error in a change of 0.70 eV, against a bar of 0.35 and 1.42 for predicting no change", "least_change_taken_as_resolved": "0.95 eV"}}}, "known_limit": "Where our DFT code holds a lanthanide's 4f shell in the core, it uses pslibrary's PAW files with an added f projector. That projector was set by agreement with VASP, so a repeat in VASP isn't wholly independent. Our DFT code often warns that a k-mesh, which is shifted off Γ, lacks the crystal's symmetry. For 107 bulk crystals with that warning, the HSE06 gaps were within 0.1 eV of VASP's. Its effect on the slabs is untested.", "warnings": ["The 4f electrons of Er are held in the core, as for a trivalent atom, by pslibrary's PAW files with an added f projector that was set by agreement with VASP.", "Nothing tests how far the two crystals would react in time, or whether this interface could be grown. Other faces, endings or oxygen contents can give very different values."], "caution": "Some of these results are doubtful; see the notes after them.", "substrate": {"formula": "Ba2PCl", "space_group": "R-3m", "lattice_lengths_A": [4.645, 4.645, 22.327], "face": "(0001)", "cells_in_the_ending": 2, "outer_planes_before_relaxing": "Cl, Ba₂ at 2.0 Å", "on_the_relaxed_bare_face": "each element's outermost atom lies at a depth of 0.0 Å for Cl, 1.7 Å for Ba and 3.4 Å for P", "hse06_gap_eV": 1.82, "r2scan_rvv10_gap_without_spin_orbit_coupling_eV": 1.33, "spin_orbit_coupling_included": true, "bare_ionisation_energy_eV": 4.37, "bare_electron_affinity_eV": 2.55}, "film": {"formula": "TlErS2", "space_group": "R-3m", "lattice_lengths_A": [3.945, 3.945, 22.409], "face": "(0001)", "cells_in_the_ending": 2, "outer_planes_before_relaxing": "Tl, S₂ at 2.3 Å", "on_the_relaxed_bare_face": "each element's outermost atom lies at a depth of 0.0 Å for Tl, 1.8 Å for S and 3.3 Å for Er", "note": "The lattice lengths are the unstrained crystal's, and the bare levels the strained film's.", "hse06_gap_eV": 1.81, "r2scan_rvv10_gap_without_spin_orbit_coupling_eV": 1.59, "spin_orbit_coupling_included": true, "bare_ionisation_energy_eV": 4.21, "bare_electron_affinity_eV": 2.4}, "fit": "8 cells of TlErS₂(0001) on 6 of Ba₂PCl(0001), with [1-210] along [01-10], in 112.1 Å² and 168 atoms; the film is strained by +1.9% and +1.9% in the plane and −1.4% along its normal", "values": {"valence_offset_eV": -0.02, "conduction_offset_eV": -0.02, "work_of_separation_J_per_m2": 0.17, "shortest_distance_across_A": 3.19, "interface_dipole_eV": -0.18, "alignment": "between types I and II, as the two valence edges are nearly level"}, "standard_errors": {}, "definitions": {"valence_offset_eV": "The film's valence edge less the substrate's.", "conduction_offset_eV": "The film's conduction edge less the substrate's.", "work_of_separation_J_per_m2": "The energy to part the interface into two relaxed slabs, with the film still strained.", "shortest_distance_across_A": "The shortest distance between an atom of the substrate and one of the film.", "interface_dipole_eV": "How far joining raises the film's levels against the substrate's, from where a common vacuum level puts them."}, "search": ["the learned potential PET-MAD, with D3's dispersion, relaxed 32 placings, and has a work of separation of 0.15 J/m² for this one", "Ba₂PCl(0001) is made neutral by a partly filled outer plane, and ends, before relaxing and in 2 cells of its face, in Cl, Ba₂ at 2.0 Å", "TlErS₂(0001) is made neutral by a partly filled outer plane, and ends, before relaxing and in 2 cells of its face, in Tl, S₂ at 2.3 Å", "the potential has no spin, and was given Y in place of Er"], "other_endings": [], "bonding": "shortest distance across 3.19 Å (Tl–Cl, the film's atom first); contacts within 1.17 times their covalent radii and 0.7 Å of both atoms' shortest: Tl–Ba 0.9 per nm² at 4.03 Å", "structure": {"cell_A": [[-6.967, 4.022, 0.0], [-6.967, -12.067, 0.0], [0.0, 0.0, 60.48]], "symbols": "Cl Ba Ba P P Ba Ba Cl Cl Ba Ba P P Ba Ba Cl Cl Ba Ba P P Ba Ba Cl Cl Ba Ba P P Ba Ba Cl Cl Ba Ba P P Ba Ba Cl Cl Ba Ba P P Ba Ba Cl Cl Ba Ba P P Ba Ba Cl Cl Ba Ba P P Ba Ba Cl Cl Ba Ba P P Ba Ba Cl Tl S S Er Er S S Tl Tl S S Er Er S S Tl Tl S S Er Er S S Tl Tl S S Er Er S S Tl Tl S S Er Er S S Tl Tl S S Er Er S S Tl Tl S S Er Er S S Tl Tl S S Er Er S S Tl Tl S S Er Er S S Tl Tl S S Er Er S S Tl Tl S S Er Er S S Tl Tl S S Er Er S S Tl", "substrate_atoms": 72, "positions_from_the_learned_potential_A": [[-6.9, -6.74, 7.5], [-6.85, -4.09, 9.22], [-2.43, -3.96, 9.37], [-9.3, -5.36, 10.93], [-4.64, -5.37, 11.04], [-9.25, -2.71, 12.64], [-7.01, -6.68, 12.67], [-11.61, -4.02, 14.74], [-6.97, -4.02, 14.74], [-4.64, -5.36, 16.78], [-6.97, -1.34, 16.78], [-6.97, -6.7, 18.46], [-9.29, -2.68, 18.46], [-6.97, -4.02, 20.15], [-11.61, -4.02, 20.15], [-9.29, -5.36, 22.19], [-4.64, -5.36, 22.19], [-9.27, -2.71, 24.28], [-4.7, -2.67, 24.27], [-4.65, -8.05, 25.94], [-6.96, -4.05, 25.98], [-4.58, -5.42, 27.63], [-9.36, -5.31, 27.76], [-9.37, -2.65, 29.42], [-4.58, -2.72, 7.5], [-4.53, -0.07, 9.22], [-0.1, 0.06, 9.37], [-6.98, -1.34, 10.93], [-2.32, -1.35, 11.04], [-6.92, 1.31, 12.64], [-4.69, -2.66, 12.67], [-9.29, 0.0, 14.74], [-4.64, 0.0, 14.74], [-2.32, -1.34, 16.78], [-4.64, 2.68, 16.78], [-4.64, -2.68, 18.46], [-6.97, 1.34, 18.46], [-4.64, 0.0, 20.15], [-9.29, 0.0, 20.15], [-6.97, -1.34, 22.19], [-2.32, -1.34, 22.19], [-6.96, 1.32, 24.27], [-9.32, -10.69, 24.28], [-2.37, -4.02, 25.91], [-4.66, -0.0, 25.95], [-2.28, -1.37, 27.53], [-7.09, -1.33, 27.68], [-7.02, 1.38, 29.16], [-2.25, 1.3, 7.5], [-9.18, -8.11, 9.22], [-4.75, -7.99, 9.37], [-4.66, 2.68, 10.93], [-6.96, -9.39, 11.04], [-11.57, -6.73, 12.64], [-2.37, 1.36, 12.67], [-13.93, -8.04, 14.74], [-9.29, -8.04, 14.74], [-6.97, -9.39, 16.78], [-9.29, -5.36, 16.78], [-9.29, -10.73, 18.46], [-11.61, -6.7, 18.46], [-9.29, -8.04, 20.15], [-13.93, -8.04, 20.15], [-11.61, -9.39, 22.19], [-6.97, -9.39, 22.19], [-11.56, -6.72, 24.29], [-6.99, -6.7, 24.3], [-6.98, -12.04, 25.9], [-9.25, -8.06, 25.99], [-6.85, -9.44, 27.65], [-11.68, -9.31, 27.66], [-11.6, -6.73, 29.41], [-6.82, -8.69, 52.98], [-11.62, -4.67, 51.06], [-8.04, -6.68, 51.13], [-9.28, -8.69, 49.66], [-5.76, -6.68, 49.57], [-6.98, -8.69, 48.12], [-10.38, -6.68, 48.15], [-8.1, -6.68, 45.91], [-11.58, -4.67, 45.91], [-5.78, -6.68, 43.68], [-9.26, -8.69, 43.68], [-10.42, -6.68, 42.23], [-6.94, -8.69, 42.23], [-8.1, -6.68, 40.79], [-11.58, -4.67, 40.79], [-9.26, -8.69, 38.55], [-5.78, -6.68, 38.55], [-6.9, -8.68, 36.33], [-10.46, -6.69, 36.28], [-11.56, -4.66, 34.8], [-8.12, -6.68, 34.89], [-9.21, -8.68, 33.37], [-5.83, -6.69, 33.31], [-7.03, -8.66, 31.54], [-6.82, 3.38, 52.98], [-11.62, -8.69, 51.06], [-8.04, -10.7, 51.13], [-2.31, -0.65, 49.66], [-12.72, -6.68, 49.57], [-6.98, 3.38, 48.12], [-3.41, 1.37, 48.15], [-8.1, -10.7, 45.91], [-11.58, -8.69, 45.91], [-12.75, -6.68, 43.68], [-2.3, -0.64, 43.68], [-3.46, 1.37, 42.23], [-6.94, 3.38, 42.23], [-8.1, -10.7, 40.79], [-11.58, -8.69, 40.79], [-2.3, -0.64, 38.55], [-12.75, -6.68, 38.55], [-6.89, 3.38, 36.31], [-3.52, 1.39, 36.28], [-11.58, -8.69, 34.75], [-8.13, -10.7, 34.9], [-2.28, -0.63, 33.4], [-12.81, -6.62, 33.34], [-7.1, 3.56, 31.5], [-6.82, -0.64, 52.98], [-4.66, -0.65, 51.06], [-8.04, 1.37, 51.13], [-9.28, -0.65, 49.66], [-5.76, 1.36, 49.57], [-6.98, -0.65, 48.12], [-3.41, -2.66, 48.15], [-8.1, 1.37, 45.91], [-4.62, -0.64, 45.91], [-5.78, 1.37, 43.68], [-9.26, -0.64, 43.68], [-3.46, -2.66, 42.23], [-6.94, -0.64, 42.23], [-8.1, 1.37, 40.79], [-4.62, -0.64, 40.79], [-9.26, -0.64, 38.55], [-5.78, 1.37, 38.55], [-6.9, -0.63, 36.32], [-3.5, -2.65, 36.3], [-4.61, -0.63, 34.78], [-8.12, 1.38, 34.85], [-9.22, -0.66, 33.4], [-5.86, 1.38, 33.27], [-7.07, -0.79, 31.53], [-6.82, -4.66, 52.98], [-4.66, -4.67, 51.06], [-8.04, -2.66, 51.13], [-9.28, -4.67, 49.66], [-5.76, -2.66, 49.57], [-6.98, -4.67, 48.12], [-10.38, -2.66, 48.15], [-8.1, -2.65, 45.91], [-4.62, -4.67, 45.91], [-5.78, -2.66, 43.68], [-9.26, -4.67, 43.68], [-10.42, -2.66, 42.23], [-6.94, -4.67, 42.23], [-8.1, -2.66, 40.79], [-4.62, -4.67, 40.79], [-9.26, -4.67, 38.55], [-5.78, -2.65, 38.55], [-6.9, -4.68, 36.34], [-10.45, -2.67, 36.32], [-4.59, -4.67, 34.81], [-8.11, -2.66, 34.9], [-9.2, -4.66, 33.38], [-5.82, -2.71, 33.35], [-7.08, -4.64, 31.52]], "relaxed_positions_A": [[-6.9, -6.74, 7.5], [-6.85, -4.09, 9.22], [-2.43, -3.96, 9.37], [-9.3, -5.36, 10.93], [-4.64, -5.37, 11.04], [-9.25, -2.71, 12.64], [-7.01, -6.68, 12.67], [-11.61, -4.02, 14.74], [-6.97, -4.02, 14.74], [-4.64, -5.36, 16.78], [-6.97, -1.34, 16.78], [-6.97, -6.7, 18.46], [-9.29, -2.68, 18.46], [-6.97, -4.02, 20.15], [-11.61, -4.02, 20.15], [-9.29, -5.36, 22.19], [-4.64, -5.36, 22.19], [-9.27, -2.72, 24.24], [-4.69, -2.68, 24.24], [-4.64, -8.05, 25.92], [-6.96, -4.05, 25.98], [-4.57, -5.42, 27.62], [-9.37, -5.32, 27.75], [-9.33, -2.64, 29.42], [-4.58, -2.72, 7.5], [-4.53, -0.07, 9.22], [-0.1, 0.06, 9.37], [-6.98, -1.34, 10.93], [-2.32, -1.35, 11.04], [-6.92, 1.31, 12.64], [-4.69, -2.66, 12.67], [-9.29, 0.0, 14.74], [-4.64, 0.0, 14.74], [-2.32, -1.34, 16.78], [-4.64, 2.68, 16.78], [-4.64, -2.68, 18.46], [-6.97, 1.34, 18.46], [-4.64, 0.0, 20.15], [-9.29, 0.0, 20.15], [-6.97, -1.34, 22.19], [-2.32, -1.34, 22.19], [-6.96, 1.33, 24.22], [-9.31, -10.7, 24.25], [-2.36, -4.03, 25.88], [-4.64, -0.01, 25.93], [-2.28, -1.37, 27.52], [-7.07, -1.33, 27.64], [-7.02, 1.37, 29.16], [-2.25, 1.3, 7.5], [-9.18, -8.11, 9.22], [-4.75, -7.99, 9.37], [-4.66, 2.68, 10.93], [-6.96, -9.39, 11.04], [-11.57, -6.73, 12.64], [-2.37, 1.36, 12.67], [-13.93, -8.04, 14.74], [-9.29, -8.04, 14.74], [-6.97, -9.39, 16.78], [-9.29, -5.36, 16.78], [-9.29, -10.73, 18.46], [-11.61, -6.7, 18.46], [-9.29, -8.04, 20.15], [-13.93, -8.04, 20.15], [-11.61, -9.39, 22.19], [-6.97, -9.39, 22.19], [-11.57, -6.71, 24.24], [-6.98, -6.7, 24.28], [-6.98, -12.05, 25.88], [-9.26, -8.05, 25.98], [-6.87, -9.44, 27.61], [-11.67, -9.32, 27.65], [-11.64, -6.72, 29.4], [-6.82, -8.68, 52.93], [-11.63, -4.66, 51.01], [-8.05, -6.67, 51.08], [-9.28, -8.69, 49.61], [-5.76, -6.67, 49.52], [-6.98, -8.68, 48.06], [-10.38, -6.67, 48.09], [-8.11, -6.67, 45.86], [-11.59, -4.66, 45.86], [-5.78, -6.67, 43.62], [-9.27, -8.68, 43.62], [-10.43, -6.67, 42.17], [-6.94, -8.68, 42.17], [-8.1, -6.67, 40.73], [-11.59, -4.66, 40.73], [-9.27, -8.68, 38.49], [-5.78, -6.67, 38.49], [-6.91, -8.68, 36.28], [-10.46, -6.68, 36.23], [-11.56, -4.66, 34.8], [-8.12, -6.68, 34.84], [-9.22, -8.68, 33.37], [-5.83, -6.68, 33.33], [-6.98, -8.67, 31.56], [-6.82, 3.39, 52.93], [-11.63, -8.68, 51.01], [-8.05, -10.69, 51.08], [-2.31, -0.64, 49.61], [-12.73, -6.67, 49.52], [-6.98, 3.38, 48.06], [-3.41, 1.37, 48.09], [-8.11, -10.69, 45.86], [-11.59, -8.68, 45.86], [-12.75, -6.67, 43.62], [-2.3, -0.64, 43.62], [-3.46, 1.37, 42.17], [-6.94, 3.39, 42.17], [-8.1, -10.69, 40.73], [-11.59, -8.68, 40.73], [-2.3, -0.64, 38.49], [-12.75, -6.67, 38.49], [-6.91, 3.39, 36.25], [-3.52, 1.38, 36.22], [-11.58, -8.69, 34.74], [-8.13, -10.69, 34.85], [-2.29, -0.62, 33.39], [-12.79, -6.61, 33.36], [-7.05, 3.55, 31.48], [-6.82, -0.64, 52.93], [-4.66, -0.64, 51.01], [-8.05, 1.37, 51.08], [-9.28, -0.64, 49.61], [-5.76, 1.37, 49.52], [-6.98, -0.64, 48.06], [-3.41, -2.65, 48.09], [-8.11, 1.38, 45.86], [-4.62, -0.64, 45.86], [-5.78, 1.37, 43.62], [-9.27, -0.64, 43.62], [-3.46, -2.65, 42.17], [-6.94, -0.64, 42.17], [-8.1, 1.37, 40.73], [-4.62, -0.64, 40.73], [-9.27, -0.64, 38.49], [-5.78, 1.38, 38.49], [-6.91, -0.62, 36.25], [-3.5, -2.64, 36.23], [-4.62, -0.62, 34.75], [-8.12, 1.39, 34.81], [-9.24, -0.65, 33.41], [-5.85, 1.39, 33.28], [-7.15, -0.79, 31.51], [-6.82, -4.66, 52.93], [-4.66, -4.66, 51.01], [-8.05, -2.65, 51.08], [-9.28, -4.66, 49.61], [-5.76, -2.65, 49.52], [-6.98, -4.66, 48.06], [-10.38, -2.65, 48.09], [-8.11, -2.65, 45.86], [-4.62, -4.66, 45.86], [-5.78, -2.65, 43.62], [-9.27, -4.66, 43.62], [-10.43, -2.65, 42.17], [-6.94, -4.66, 42.17], [-8.1, -2.65, 40.73], [-4.62, -4.66, 40.73], [-9.27, -4.66, 38.49], [-5.78, -2.65, 38.49], [-6.91, -4.68, 36.28], [-10.45, -2.66, 36.26], [-4.6, -4.67, 34.8], [-8.11, -2.65, 34.86], [-9.21, -4.66, 33.39], [-5.82, -2.71, 33.36], [-7.12, -4.64, 31.52]], "largest_force_eV_per_A": 0.037}, "notes_on_the_results": {"warnings": ["Ba₂PCl's bare levels, and so the dipole, are those of its partly filled plane, and may be far from a real surface's. So may the line-up, where the crystals hardly bond.", "In the slab of TlErS₂, the elements' potentials have shifted from the bulk's by amounts that differ by 0.26 eV, and their mean places its edges.", "TlErS₂'s bare levels, and so the dipole, are those of its partly filled plane, and may be far from a real surface's. So may the line-up, where the crystals hardly bond."]}, "run_times": ["structure search with the learned potential PET-MAD and D3 (168 atoms): 187 s on 16 vCPUs (AMD EPYC).", "r²SCAN+rVV10 potentials and edges of a bulk crystal in our DFT code, 2 runs (4 atoms): 5 to 6 s each on 16 vCPUs (AMD EPYC).", "HSE06 band edges of a bulk crystal in our DFT code (4 atoms): 13 s on 16 vCPUs (Intel Xeon).", "HSE06 band edges of a bulk crystal in our DFT code (4 atoms): 23 s on 16 vCPUs (AMD EPYC).", "r²SCAN+rVV10 relaxation of a slab in our DFT code, 3 runs (72 to 168 atoms): 82 to 649 s each on 16 vCPUs (AMD EPYC, Intel Xeon).", "r²SCAN+rVV10 single point of a slab in our DFT code, 3 runs (72 to 168 atoms): 40 to 359 s each on 16 vCPUs (AMD EPYC, Intel Xeon)."]}